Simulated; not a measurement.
{"property": "nucleation of a metal on a surface: a small cluster, flat against heaped", "metal": "Pd", "atoms": 3, "substrate": "Cu(100)", "series": ["Pd clusters on Cu(100), by the number of atoms", "Clusters of 3 atoms on Cu(100), by the metal", "Clusters of 3 Pd atoms, by the substrate"], "slab": "The slab was cut from the bulk crystal, and its lowest 32 atoms are held. Its cell has 80 atoms.", "method": "Plane-wave PAW DFT, with a dipole correction, a 3×3 k-mesh and 0.15 eV of Gaussian smearing, from which the energies are extrapolated to none. r²SCAN+rVV10 (cutoff 450 eV) chose the structures. RPBE (420 eV) and PBEsol (420 eV) relaxed those again wherever they give a value, with no wider search. Each of these has its own lattice constant. In the DFT code each final energy had a search for lower electronic states with collinear spins, which doesn't try every magnetic order. There is no spin–orbit, zero-point or thermal term, and no vibrations were calculated. The free atom is in each method's lowest state, which needn't be the real atom's.", "search": "The learned potentials PET-MAD-S v1.6.0 and PET-OMat-S v1.0.0 (with D3) relaxed 200 random, grown and altered starts, and any that split or came within 4.3 Å of its periodic image was dropped. r²SCAN+rVV10 at 450 eV on a 2×2 k-mesh shifted off Γ began to relax 8 of their low structures, and went on with 4, of which 1 had the full settings. A potential also chose some of the relaxations' steps, but every structure here ends on DFT's own forces (at most 0.06 eV/Å, or 0.08 in the other relaxed methods).", "definitions": "A cluster is heaped if an atom sits on top of others, or stands over 1.2 Å above one and clearly further from the slab, so an upright one counts. Any other is called flat, and can be tilted, puckered or even three-dimensional. Either may be a saddle. One under which a bond of the slab has parted counts apart, as reacted. Reactions, alloying and defects weren't searched for. But for their difference, the energies are of the lower of flat and heaped, and a positive binding is a gain.", "known_errors": "This method missed our own marks against measurements. In r²SCAN+rVV10, dimers' binding on metals had a median error of 47% (0.09 eV; always guessing the measured median gives 34%), too strong in 6 of 14, with the right sign in 10 of 11 changes over 0.1 eV. Lone atoms' binding, nearly all on metals, had a median error of 26% (0.53 eV; always guessing the measured median gives 15%), too strong in 21 of 26, with the right sign in 48 of 62 changes over 0.1 eV. Whether the flat cluster of six is the lower gave the observed wetting in 50 of 59 pairs, and wrongly said 'wets' in 9 and 'does not wet' in 0, while guessing that metals alone are wetted gets 50. No nitride, silica or passivated face was among these. A search of twice the effort from another seed, on 25 random pairs of this sort, ended over 0.1 eV lower for 8 of 129 structures and as much higher for 1 (by at most 1.2 eV, or 11% of that one's binding against free atoms). It found 6 forms that the first hadn't, and missed 3. With a denser mesh (and a metal one layer thicker) or a wider sheet, the binding per atom of 12 clusters of four against free atoms moved by at most 0.09 eV (2%). Heaped less flat moved by at most 0.11 eV (10% of its mean size), but for one case whose new search missed the lowest heap, by 2.0 eV.", "doubts": ["Bulk Pd is magnetic in r²SCAN+rVV10 and RPBE, which the real metal isn't."], "energies_eV": {"binding per atom, against lone adatoms": {"r²SCAN+rVV10": 0.2, "RPBE": 0.13, "PBEsol": 0.22}, "binding of the last atom, against a lone adatom": {"r²SCAN+rVV10": 0.34, "RPBE": 0.23, "PBEsol": 0.37}, "energy per atom over the bulk metal": {"r²SCAN+rVV10": 0.26, "RPBE": 0.1, "PBEsol": 0.31}, "binding per atom, against free atoms": {"r²SCAN+rVV10": 4.18, "RPBE": 3.0, "PBEsol": 4.13}}, "agreement_on_the_sign": {"binding per atom, against lone adatoms": "all 3 methods agree"}, "forms_not_found": {"heaped": "Of the heaped structures that r²SCAN+rVV10 followed, 1 became flat."}, "structures_in_r²SCAN+rVV10": {"surface_cell_ang": [[10.07, 0.0], [0.0, 10.07]], "flat": {"shape": "a line", "raised_atoms": 0, "distances_between_neighbours_ang": [2.64, 2.64], "each_atom's_nearest_in_the_slab_ang": ["Cu 2.46, Cu 2.46, Cu 2.55, Cu 2.55", "Cu 2.50, Cu 2.50, Cu 2.50, Cu 2.50", "Cu 2.46, Cu 2.46, Cu 2.55, Cu 2.55"], "heights_over_the_clean_slab's_highest_atom_but_H_ang": [1.74, 1.74, 1.74], "largest_move_of_a_slab_atom_but_H_ang": 0.1, "bader_charge_e": -0.76, "atoms'_Hirshfeld_moments_muB": [0.0, 0.0, 0.0], "moment_of_the_cell_muB": 0.0, "work_function_eV": 4.52, "binding_within_the_cluster_lifted_off_and_frozen_eV": 2.61, "binding_of_that_frozen_cluster_to_the_slab_eV": 9.92, "distance_to_its_periodic_image_ang": 4.8, "atoms_from_its_middle_ang": ["Pd 0.00 2.64 0.00", "Pd 0.00 0.00 0.00", "Pd 0.00 -2.64 0.00"], "nearest_slab_atoms_ang": ["Cu 1.30 3.81 -1.73", "Cu 1.30 -3.81 -1.73", "Cu -1.30 -3.81 -1.73", "Cu -1.30 3.81 -1.73", "Cu 1.33 -1.28 -1.69", "Cu -1.33 -1.28 -1.69", "Cu 1.33 1.28 -1.69", "Cu -1.33 1.28 -1.69"]}}, "lone_adatom": {"binding_against_the_free_atom_eV": {"r²SCAN+rVV10": 3.98, "RPBE": 2.87, "PBEsol": 3.92}, "in_r²SCAN+rVV10": {"each_atom's_nearest_in_the_slab_ang": ["Cu 2.46, Cu 2.46, Cu 2.47, Cu 2.47"], "heights_over_the_clean_slab's_highest_atom_but_H_ang": [1.68], "largest_move_of_a_slab_atom_but_H_ang": 0.06, "bader_charge_e": -0.28, "atoms'_Hirshfeld_moments_muB": [0.0], "moment_of_the_cell_muB": 0.0, "work_function_eV": 4.47}}, "free_atom's_unpaired_electrons": {"r²SCAN+rVV10": 0.0, "RPBE": 0.0, "PBEsol": 0.0}, "bulk_metal_cohesive_energy_eV": {"r²SCAN+rVV10": 4.44, "RPBE": 3.09, "PBEsol": 4.44}, "clean_slab_in_r²SCAN+rVV10": {"work_function_eV": 4.6}, "other_runs": "Those of the lone adatom, the clean slab and the other references are in this pair's record of two atoms, and each smaller cluster's in its own.", "run_times": ["search for a cluster's structures on the learned potential PET-MAD-S v1.6.0 (83 atoms): 486 s on 8 vCPUs (AMD EPYC).", "search for a cluster's structures on the learned potential PET-OMat-S v1.0.0 (83 atoms): 359 s on 8 vCPUs (AMD EPYC).", "r²SCAN+rVV10 points of a first look at a cluster (first steps chosen on PET-MAD-S v1.6.0, corrected to them), in the DFT code, 3 runs (83 atoms): 195 to 231 s each on 8 vCPUs (AMD EPYC 9755, Intel Xeon).", "r²SCAN+rVV10 points of a first look at a cluster (first steps chosen on PET-OMat-S v1.0.0, corrected to them), in the DFT code, 5 runs (83 atoms): 131 to 291 s each on 8 vCPUs (AMD EPYC 9755, Intel Xeon).", "r²SCAN+rVV10 points that relax a cluster (first steps chosen on PET-OMat-S v1.0.0, corrected to them), in the DFT code, 2 runs (83 atoms): 198 to 404 s each on 8 vCPUs (AMD EPYC, Intel Xeon).", "r²SCAN+rVV10 points that relax a cluster, with the search for lower states (first steps chosen on PET-MAD-S v1.6.0, corrected to them), in the DFT code (83 atoms): 609 s on 16 vCPUs (Intel Xeon).", "RPBE points that relax a cluster, with the search for lower states (first steps chosen on PET-MAD-S v1.6.0, corrected to them), in the DFT code (83 atoms): 439 s on 16 vCPUs (AMD EPYC).", "PBEsol points that relax a cluster, with the search for lower states (first steps chosen on PET-MAD-S v1.6.0, corrected to them), in the DFT code (83 atoms): 284 s on 16 vCPUs (AMD EPYC).", "r²SCAN+rVV10 single points of a cluster lifted off its slab, with the search for lower states, in the DFT code (3 atoms): 146 s on 8 vCPUs (Intel Xeon)."]}